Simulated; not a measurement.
{"material": "P-3m1 SnSe₂(0001) on Imma Ca₃GeO(110)", "family": "junctions of semiconductors and insulators", "design": {"substrate": "Ca3GeO", "film": "SnSe2", "fit": 1}, "method": "One abrupt interface between two stoichiometric slabs in vacuum, at 0 K, with the film strained to the substrate. Indices are on the axes of each space group's standard setting. Each crystal was relaxed beforehand in r²SCAN+rVV10 in VASP. The learned potential PET-MAD ranked its faces and endings, and with D3 chose the arrangement, and but for magnetic metals and some other magnets set the film's thinning and inner displacements and each slab's far face, which DFT holds as they are. r²SCAN+rVV10 in our DFT code (PAW, 480 eV, dipole correction) relaxed up to 6 Å on each side of the interface, and the same atoms of each slab alone, for up to three pairs of endings. The values are those of the pair with the highest work of separation less the cost of its two cuts, which is the potential's less what the bare slabs gain in DFT. Band edges are those of the unstrained bulk crystals in HSE06, plus any spin–orbit shift from r²SCAN in VASP, lined up by the atoms' potentials in each slab's middle, and followed to the interface along any field there.", "check_against_measurements": {"summary": "The valence offsets were compared with published measurements on 103 pairs, whatever face was measured, and the conduction offsets on 40, many of them derived from measured gaps. They were 0.91 and 0.93 eV off (root mean square). Half of the valence offsets were within 0.38 eV, but 19 missed by over 1 eV, and the worst by 3.9 eV. Sorted afterwards, those with a face that is said to be made neutral by a partly filled plane, or with a warning of a field, did no better than predicting no change, and those with a gap of over 6 eV were about 1.2 eV off. The work and the dipole are unchecked. About a fifth of the library was added after this comparison: most of its magnets, ordered alloys and semimetals, every crystal of over 24 atoms, and those with Pr, Nd or a noble gas.", "properties": {"valence offset": {"bar": "missed, with a mean error in a change of 0.92 eV, against a bar of 0.35 and 1.76 for predicting no change", "least_change_taken_as_resolved": "0.95 eV"}, "conduction offset": {"bar": "missed, with a mean error in a change of 0.70 eV, against a bar of 0.35 and 1.42 for predicting no change", "least_change_taken_as_resolved": "0.95 eV"}}}, "known_limit": "Our DFT code often warns that a k-mesh, which is shifted off Γ, lacks the crystal's symmetry. For 107 bulk crystals with that warning, the HSE06 gaps were within 0.1 eV of VASP's. Its effect on the slabs is untested.", "warnings": ["Nothing tests how far the two crystals would react in time, or whether this interface could be grown. Other faces, endings or oxygen contents can give very different values."], "caution": "Some of these results are doubtful; see the notes after them.", "substrate": {"formula": "Ca3GeO", "space_group": "Imma", "lattice_lengths_A": [6.639, 9.387, 6.67], "face": "(110)", "cells_in_the_ending": 2, "outer_planes_before_relaxing": "O, Ca₆Ge₂ at 1.4 Å, O₂ at 2.7 Å", "on_the_relaxed_bare_face": "each element's outermost atom lies at a depth of 0.0 Å for O, 0.7 Å for Ca and 1.2 Å for Ge", "hse06_gap_eV": 0.61, "r2scan_rvv10_gap_without_spin_orbit_coupling_eV": 0.4, "spin_orbit_coupling_included": true, "bare_ionisation_energy_eV": 3.4, "bare_electron_affinity_eV": 2.79}, "film": {"formula": "SnSe2", "space_group": "P-3m1", "lattice_lengths_A": [3.835, 3.835, 6.22], "face": "(0001)", "cells_in_the_ending": 1, "outer_planes_before_relaxing": "Se, Sn at 1.6 Å", "on_the_relaxed_bare_face": "each element's outermost atom lies at a depth of 0.0 Å for Se and 1.6 Å for Sn", "note": "The lattice lengths are the unstrained crystal's, and the bare levels the strained film's.", "hse06_gap_eV": 1.27, "r2scan_rvv10_gap_without_spin_orbit_coupling_eV": 0.89, "spin_orbit_coupling_included": true, "bare_ionisation_energy_eV": 6.46, "bare_electron_affinity_eV": 5.19}, "fit": "6 cells of SnSe₂(0001) on 2 of Ca₃GeO(110), with [1-100] along [001], in 76.7 Å² and 162 atoms; the film is strained by +0.4% and −0.1% in the plane and −0.1% along its normal", "values": {"valence_offset_eV": -1.27, "conduction_offset_eV": -0.61, "work_of_separation_J_per_m2": 1.51, "shortest_distance_across_A": 2.4, "interface_dipole_eV": 1.78, "alignment": "a broken gap (type III), with the lower conduction edge in SnSe₂ and the higher valence edge in Ca₃GeO"}, "standard_errors": {"valence_offset_eV": 0.2, "conduction_offset_eV": 0.2, "interface_dipole_eV": 0.2}, "definitions": {"valence_offset_eV": "The film's valence edge less the substrate's.", "conduction_offset_eV": "The film's conduction edge less the substrate's.", "work_of_separation_J_per_m2": "The energy to part the interface into two relaxed slabs, with the film still strained.", "shortest_distance_across_A": "The shortest distance between an atom of the substrate and one of the film.", "interface_dipole_eV": "How far joining raises the film's levels against the substrate's, from where a common vacuum level puts them.", "standard_errors": "Rough allowances for tied endings, a field in a slab, charge in r²SCAN's bands or a semimetal's gap on the k-mesh. They aren't statistical, and leave out the method's own error."}, "search": ["the learned potential PET-MAD, with D3's dispersion, relaxed 32 placings of 2 pairs of endings, and has a work of separation of 1.63 J/m² for this one", "Ca₃GeO(110) is made neutral by a partly filled outer plane, and ends, before relaxing and in 2 cells of its face, in O, Ca₆Ge₂ at 1.4 Å, O₂ at 2.7 Å", "SnSe₂ ends, before relaxing and in one cell of its face, in Se, Sn at 1.6 Å"], "other_endings": ["in the same DFT with Ca₃GeO ending in Ca₃Ge, O₂ at 1.4 Å, Ca₆Ge₂ at 2.7 Å, which ranks 0.06 J/m² behind: valence offset −1.38 eV, conduction offset −0.72 eV, dipole +2.43 eV and work of separation 1.38 J/m², with a bare ionisation energy of 2.65 eV for Ca₃GeO and Se–Ge nearest across (its joined cell's furthest atom, of Ca, moved 2.28 Å; less sure, for charge in r²SCAN's own bands, a rearranged joined cell and the start of a reaction or of mixing)"], "bonding": "shortest distance across 2.40 Å (Se–Ge, the film's atom first); contacts within 1.17 times their covalent radii and 0.7 Å of both atoms' shortest: Se–Ge 2.6 per nm² at 2.40–2.45 Å, Se–Ca 17.0 per nm² at 2.80–3.18 Å", "structure": {"cell_A": [[-3.347, 5.77, 0.0], [-9.945, -5.77, 0.0], [0.0, 0.0, 60.48]], "symbols": "O Ca Ca Ca Ge Ca Ge Ca Ca O O Ca Ca Ca Ge Ca Ge Ca Ca O O Ca Ca Ca Ge Ca Ge Ca Ca O O Ca Ca Ca Ge Ca Ge Ca Ca O O Ca Ca Ca Ge Ca Ge Ca Ca O O Ca Ca Ca Ge Ca Ge Ca Ca O O Ca Ca Ca Ge Ca Ge Ca Ca O O Ca Ca Ca Ge Ca Ge Ca Ca O O Ca Ca Ca Ge Ca Ge Ca Ca O Se Sn Se Se Sn Se Se Sn Se Se Sn Se Se Sn Se Se Sn Se Se Sn Se Se Sn Se Se Sn Se Se Sn Se Se Sn Se Se Sn Se Se Sn Se Se Sn Se Se Sn Se Se Sn Se Se Sn Se Se Sn Se Se Sn Se Se Sn Se Se Sn Se Se Sn Se Se Sn Se Se Sn Se", "substrate_atoms": 90, "positions_from_the_learned_potential_A": [[-3.31, 5.61, 6.61], [-1.78, 0.26, 7.51], [-8.48, 0.92, 7.62], [-8.61, -4.56, 7.54], [-6.91, 3.68, 7.75], [-5.13, 1.26, 7.71], [-9.69, -1.8, 7.78], [-2.65, 3.78, 7.34], [-6.56, -1.84, 7.89], [-6.66, -3.85, 8.95], [-3.29, 1.86, 8.8], [-3.53, -0.04, 10.26], [-10.18, -0.08, 10.22], [-8.19, 2.64, 10.39], [-3.36, 5.76, 10.37], [-11.45, -3.15, 10.23], [-6.63, 0.03, 10.33], [-4.83, 3.11, 10.32], [-8.21, -2.82, 10.44], [-3.32, -1.91, 11.69], [-9.97, -1.92, 11.7], [-5.12, -1.04, 12.9], [-11.77, -1.04, 12.9], [-1.8, -0.71, 13.02], [-6.63, -3.84, 13.02], [-8.44, -0.71, 13.02], [-3.33, 1.93, 13.02], [-6.51, 2.01, 13.13], [-9.8, -3.76, 13.13], [-9.94, -5.77, 14.37], [-6.64, 0.0, 14.37], [-6.78, -2.01, 15.61], [-3.48, 3.76, 15.61], [-11.49, 0.72, 15.73], [-6.65, 3.84, 15.73], [-4.84, 0.72, 15.73], [-9.95, -1.93, 15.73], [-8.16, 1.05, 15.84], [-1.52, 1.05, 15.84], [-6.63, -3.84, 17.08], [-3.33, 1.92, 17.08], [-8.44, -2.97, 18.32], [-5.14, 2.8, 18.32], [-5.11, -2.64, 18.44], [-9.95, -5.76, 18.44], [-11.76, -2.64, 18.44], [-6.65, 0.01, 18.44], [-9.82, 0.09, 18.55], [-3.18, 0.09, 18.55], [-3.31, -1.92, 19.79], [-9.96, -1.92, 19.79], [-10.1, -3.93, 21.03], [-6.8, 1.84, 21.03], [-4.86, 4.56, 21.15], [-9.97, 1.92, 21.15], [-8.16, -1.21, 21.15], [-3.32, 1.92, 21.15], [-11.48, -0.88, 21.26], [-4.83, -0.88, 21.26], [-9.94, -5.77, 22.5], [-6.64, 0.0, 22.5], [-1.81, 0.88, 23.74], [-8.46, 0.88, 23.74], [-8.43, -4.56, 23.86], [-3.32, -1.91, 23.86], [-5.13, 1.21, 23.86], [-9.96, -1.91, 23.86], [-3.19, 3.93, 23.97], [-6.49, -1.84, 23.97], [-9.97, 1.92, 25.12], [-3.34, 1.96, 25.22], [-3.56, -0.0, 26.54], [-9.91, -0.16, 26.43], [-8.13, 2.71, 26.45], [-9.95, -5.75, 26.53], [-11.49, -3.04, 26.6], [-6.64, 0.02, 26.4], [-4.93, 3.1, 26.6], [-8.16, -2.93, 26.8], [-3.3, -1.87, 27.87], [-10.0, -1.96, 27.99], [-5.23, -1.44, 29.3], [-11.65, -0.55, 29.2], [-1.9, -0.89, 29.37], [-9.55, 1.63, 28.63], [-8.42, -0.86, 29.74], [-3.35, 2.17, 29.04], [-6.42, 1.79, 29.35], [-10.32, -3.57, 29.63], [-6.52, -0.1, 30.16], [-8.03, 2.07, 53.87], [-5.81, 2.08, 52.31], [-3.58, -1.77, 50.74], [-8.04, 2.06, 47.71], [-5.82, 2.06, 46.14], [-3.59, -1.79, 44.56], [-8.04, 2.06, 41.5], [-5.82, 2.06, 39.92], [-3.59, -1.79, 38.35], [-7.97, 2.23, 35.52], [-6.18, 1.89, 33.54], [-3.6, -1.99, 31.56], [-11.34, 0.15, 53.87], [-9.13, 0.15, 52.31], [-6.9, -3.7, 50.74], [-11.35, 0.14, 47.71], [-9.14, 0.14, 46.14], [-6.91, -3.71, 44.56], [-11.35, 0.14, 41.5], [-9.14, 0.14, 39.92], [-6.91, -3.71, 38.35], [-11.66, -0.12, 35.13], [-9.12, 0.07, 34.73], [-7.61, -3.54, 30.49], [-8.01, -1.77, 53.87], [-5.8, -1.77, 52.31], [-6.91, 0.15, 50.74], [-8.02, -1.79, 47.71], [-5.81, -1.79, 46.14], [-6.92, 0.14, 44.56], [-8.02, -1.79, 41.5], [-5.81, -1.79, 39.92], [-6.92, 0.14, 38.35], [-8.06, -2.02, 35.66], [-6.18, -1.97, 33.55], [-8.01, 0.25, 32.45], [-4.71, 4.0, 53.87], [-2.5, 4.0, 52.31], [-0.27, 0.15, 50.74], [-4.72, 3.98, 47.71], [-2.51, 3.98, 46.14], [-0.28, 0.14, 44.56], [-4.72, 3.98, 41.5], [-2.51, 3.98, 39.92], [-0.28, 0.14, 38.35], [-4.82, 3.93, 34.77], [-2.6, 3.81, 33.24], [-0.36, 0.02, 31.55], [-1.38, 2.07, 53.87], [-9.11, -3.69, 52.31], [-10.23, -1.77, 50.74], [-1.39, 2.06, 47.71], [-9.12, -3.71, 46.14], [-10.24, -1.79, 44.56], [-1.39, 2.06, 41.5], [-9.12, -3.71, 39.92], [-10.24, -1.79, 38.35], [-1.52, 1.91, 34.77], [-9.03, -3.69, 33.51], [-10.5, -1.63, 31.66], [-4.7, 0.15, 53.87], [-2.48, 0.15, 52.31], [-3.6, 2.07, 50.74], [-4.71, 0.14, 47.71], [-2.49, 0.14, 46.14], [-3.61, 2.06, 44.56], [-4.71, 0.14, 41.5], [-2.49, 0.14, 39.92], [-3.61, 2.06, 38.35], [-4.77, 0.02, 34.81], [-2.6, -0.0, 33.19], [-3.8, 1.84, 31.48]], "relaxed_positions_A": [[-3.31, 5.61, 6.61], [-1.78, 0.26, 7.51], [-8.48, 0.92, 7.62], [-8.61, -4.56, 7.54], [-6.91, 3.68, 7.75], [-5.13, 1.26, 7.71], [-9.69, -1.8, 7.78], [-2.65, 3.78, 7.34], [-6.56, -1.84, 7.89], [-6.66, -3.85, 8.95], [-3.29, 1.86, 8.8], [-3.53, -0.04, 10.26], [-10.18, -0.08, 10.22], [-8.19, 2.64, 10.39], [-3.36, 5.76, 10.37], [-11.45, -3.15, 10.23], [-6.63, 0.03, 10.33], [-4.83, 3.11, 10.32], [-8.21, -2.82, 10.44], [-3.32, -1.91, 11.69], [-9.97, -1.92, 11.7], [-5.12, -1.04, 12.9], [-11.77, -1.04, 12.9], [-1.8, -0.71, 13.02], [-6.63, -3.84, 13.02], [-8.44, -0.71, 13.02], [-3.33, 1.93, 13.02], [-6.51, 2.01, 13.13], [-9.8, -3.76, 13.13], [-9.94, -5.77, 14.37], [-6.64, 0.0, 14.37], [-6.78, -2.01, 15.61], [-3.48, 3.76, 15.61], [-11.49, 0.72, 15.73], [-6.65, 3.84, 15.73], [-4.84, 0.72, 15.73], [-9.95, -1.93, 15.73], [-8.16, 1.05, 15.84], [-1.52, 1.05, 15.84], [-6.63, -3.84, 17.08], [-3.33, 1.92, 17.08], [-8.44, -2.97, 18.32], [-5.14, 2.8, 18.32], [-5.11, -2.64, 18.44], [-9.95, -5.76, 18.44], [-11.76, -2.64, 18.44], [-6.65, 0.01, 18.44], [-9.82, 0.09, 18.55], [-3.18, 0.09, 18.55], [-3.31, -1.92, 19.79], [-9.96, -1.92, 19.79], [-10.1, -3.93, 21.03], [-6.8, 1.84, 21.03], [-4.86, 4.56, 21.15], [-9.97, 1.92, 21.15], [-8.16, -1.21, 21.15], [-3.32, 1.92, 21.15], [-11.48, -0.88, 21.26], [-4.83, -0.88, 21.26], [-9.94, -5.77, 22.5], [-6.64, 0.0, 22.5], [-1.81, 0.88, 23.74], [-8.46, 0.88, 23.74], [-8.43, -4.56, 23.86], [-3.32, -1.91, 23.86], [-5.13, 1.21, 23.86], [-9.96, -1.91, 23.86], [-3.19, 3.93, 23.97], [-6.49, -1.84, 23.97], [-9.97, 1.92, 25.15], [-3.32, 1.97, 25.24], [-3.51, -0.01, 26.54], [-9.88, -0.17, 26.42], [-8.11, 2.74, 26.43], [-9.96, -5.74, 26.61], [-11.47, -3.01, 26.58], [-6.61, 0.01, 26.41], [-4.92, 3.07, 26.59], [-8.14, -2.93, 26.82], [-3.28, -1.87, 27.87], [-10.0, -1.94, 27.99], [-5.23, -1.39, 29.27], [-11.62, -0.54, 29.2], [-1.86, -0.93, 29.38], [-9.49, 1.63, 28.65], [-8.45, -0.87, 29.81], [-3.34, 2.11, 29.09], [-6.43, 1.8, 29.37], [-10.33, -3.6, 29.6], [-6.56, -0.09, 30.14], [-8.04, 2.06, 53.94], [-5.82, 2.06, 52.38], [-3.59, -1.79, 50.81], [-8.05, 2.04, 47.78], [-5.83, 2.04, 46.21], [-3.6, -1.8, 44.63], [-8.05, 2.04, 41.57], [-5.83, 2.04, 39.99], [-3.6, -1.8, 38.42], [-8.04, 2.22, 35.6], [-6.22, 1.92, 33.61], [-3.63, -1.97, 31.54], [-11.35, 0.13, 53.94], [-9.14, 0.13, 52.38], [-6.9, -3.71, 50.81], [-11.36, 0.12, 47.78], [-9.15, 0.12, 46.21], [-6.91, -3.73, 44.63], [-11.36, 0.12, 41.57], [-9.15, 0.12, 39.99], [-6.91, -3.73, 38.42], [-11.68, -0.14, 35.12], [-9.16, 0.06, 34.77], [-7.61, -3.56, 30.46], [-8.02, -1.79, 53.94], [-5.8, -1.79, 52.38], [-6.92, 0.13, 50.81], [-8.03, -1.8, 47.78], [-5.81, -1.8, 46.21], [-6.93, 0.12, 44.63], [-8.03, -1.8, 41.57], [-5.81, -1.8, 39.99], [-6.93, 0.12, 38.42], [-8.07, -2.02, 35.72], [-6.2, -1.96, 33.6], [-8.04, 0.24, 32.49], [-4.72, 3.98, 53.94], [-2.51, 3.98, 52.38], [-0.27, 0.13, 50.81], [-4.73, 3.97, 47.78], [-2.52, 3.97, 46.21], [-0.28, 0.12, 44.63], [-4.73, 3.97, 41.57], [-2.52, 3.97, 39.99], [-0.28, 0.12, 38.42], [-4.86, 3.97, 34.8], [-2.66, 3.79, 33.23], [-0.37, 0.05, 31.56], [-1.39, 2.06, 53.94], [-9.12, -3.71, 52.38], [-10.24, -1.79, 50.81], [-1.4, 2.04, 47.78], [-9.13, -3.73, 46.21], [-10.24, -1.8, 44.63], [-1.4, 2.04, 41.57], [-9.13, -3.73, 39.99], [-10.24, -1.8, 38.42], [-1.55, 1.89, 34.78], [-9.07, -3.69, 33.53], [-10.53, -1.69, 31.64], [-4.71, 0.13, 53.94], [-2.49, 0.13, 52.38], [-3.61, 2.06, 50.81], [-4.71, 0.12, 47.78], [-2.5, 0.12, 46.21], [-3.61, 2.04, 44.63], [-4.71, 0.12, 41.57], [-2.5, 0.12, 39.99], [-3.61, 2.04, 38.42], [-4.77, 0.02, 34.84], [-2.64, 0.0, 33.16], [-3.86, 1.86, 31.47]], "largest_force_eV_per_A": 0.03}, "notes_on_the_results": {"warnings": ["Ca₃GeO's bare levels, and so the dipole, are those of its partly filled plane, and may be far from a real surface's. So may the line-up, where the crystals hardly bond.", "In r²SCAN's narrower gaps the two crystals' bands overlap, so charge that passes between them may make the offsets too small.", "The joined cell has rearranged, moving an atom of Se in SnSe₂ by 1.9 Å, and another search could end elsewhere.", "The crystals have begun to react or mix, and the values include that. These atoms have lost at least half of their shortest bonds to their own crystal, and are bonded to the other: 1 Se of SnSe₂ (from Sn to Ge)."]}, "run_times": ["structure search with the learned potential PET-MAD and D3 (162 atoms): 495 s on 16 vCPUs (AMD EPYC).", "r²SCAN+rVV10 potentials and edges of a bulk crystal in our DFT code, 2 runs (3 to 10 atoms): 5 to 11 s each on 16 vCPUs (AMD EPYC, Intel Xeon).", "HSE06 band edges of a bulk crystal in our DFT code, 2 runs (3 to 10 atoms): 6 to 8 s each on 16 vCPUs (AMD EPYC).", "r²SCAN+rVV10 relaxation of a slab in our DFT code, 5 runs (72 to 162 atoms): 107 to 1,769 s each on 16 vCPUs (AMD EPYC, Intel Xeon).", "r²SCAN+rVV10 single point of a slab in our DFT code, 5 runs (72 to 162 atoms): 75 to 893 s each on 16 vCPUs (AMD EPYC, Intel Xeon)."]}